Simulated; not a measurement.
{"series": "Selective deposition: MoF₆ [molybdenum hexafluoride] on a layer of aniline on each surface", "what_changes": "the surface", "about": "These values are gathered from the members' own records, and the series may have further members that aren't given here. A pair of members is compared in the methods that have both. The methods disagree on it if two put it in opposite orders, each by more than any stated margin, and it's otherwise too close to tell if one is within that margin. Signs are counted likewise. A percentage is null where the mean size is within the margin. Agreement between methods doesn't show that they're right.", "quantities": [{"quantity": "the whole precursor's adsorption energy on the full layer, in eV", "methods_and_checks": ["Plane-wave PAW DFT on slabs in the DFT code. Learned potentials proposed the structures, r²SCAN+rVV10 converged them, and any other method is a single point on those. Energies have no zero-point terms. Each member has the fastest of its searched reactions, by transition-state theory at 250 °C and 10 Pa, so the sort can change along the series. A product can fall back until its by-product leaves, or until a further step uses it up, which is assumed to take a second. An H atom that splits off an arriving molecule on a metal is assumed not to return. The layer is one packing in a small periodic cell, on an ideal slab, and a missing molecule repeats in every cell. A real layer has a range of gaps, and boundaries and dirt, and can spread aside to make room. A co-reactant can also change it, as by hydrolysing a silane's remaining ligands. So these numbers don't say whether a real film grows. No barrier in a layer has been checked against a measurement. Forty cases on layers were searched again, from another seed and with twice the effort. In r²SCAN+rVV10, 76 bound states moved by 0.06 eV on average (5% of the binding), and three were lower by 0.2 to 0.9 eV. 126 reactions' tops moved by 0.15 eV (13% of their mean distance from the gas's level): 12 were lower by 0.2 to 1.3 eV, and 14 higher by 0.2 to 1.0. So the fastest rate at 250 °C moved over a hundredfold on 17 of 75 faces. Both searches share their potentials and their rules for sites, and can miss the same path. These are calculated steps on ideal slabs, and no forecast of whether or where a film grows, even where the methods agree. A rule that we built on such steps called 22 of 50 published cases of selective deposition rightly (44%), where always saying “no selectivity” gets 25."], "members": [{"member": "amorphous Al₂O₃ with 7.2 OH per nm²", "note": "It's held by a transfer of charge, with no bond, and so this depends on its coverage.", "r²SCAN+rVV10": -0.6, "rev-vdW-DF2": -0.53, "optB88-vdW": -0.72, "HSE06-D3(BJ)": -0.5}, {"member": "bare Mo(110)", "note": "It's held by a transfer of charge, with no bond, and so this depends on its coverage.", "r²SCAN+rVV10": -2.11, "rev-vdW-DF2": -1.71, "optB88-vdW": -1.95}, {"member": "bare TiN(100)", "note": "It binds more strongly beyond a barrier to its entry. It's held by a transfer of charge, with no bond, and so this depends on its coverage.", "r²SCAN+rVV10": -1.12, "rev-vdW-DF2": -0.9, "optB88-vdW": -1.11}, {"member": "bare W(110)", "r²SCAN+rVV10": -2.54, "rev-vdW-DF2": -1.82, "optB88-vdW": -2.14}], "agreement": {"margin": 0.1, "all methods": {"on_each_member's_sign": {"agree": 4, "disagree": 0}, "on_each_pair's_order": {"agree": 6, "disagree": 0}}, "rev-vdW-DF2 against r²SCAN+rVV10": {"on_each_member's_sign": {"agree": 4, "disagree": 0}, "on_each_pair's_order": {"agree": 6, "disagree": 0}, "mean_difference": 0.352, "mean_absolute_difference_as_percent_of_the_mean_size": 22.1, "mean_absolute_difference_in_changes_between_members_as_percent_of_their_mean_size": 31.3}, "optB88-vdW against r²SCAN+rVV10": {"on_each_member's_sign": {"agree": 4, "disagree": 0}, "on_each_pair's_order": {"agree": 6, "disagree": 0}, "mean_difference": 0.112, "mean_absolute_difference_as_percent_of_the_mean_size": 10.8, "mean_absolute_difference_in_changes_between_members_as_percent_of_their_mean_size": 25.1}}}, {"quantity": "the whole precursor's adsorption energy on the layer with one molecule missing, in eV", "methods_and_checks": ["Plane-wave PAW DFT on slabs in the DFT code. Learned potentials proposed the structures, r²SCAN+rVV10 converged them, and any other method is a single point on those. Energies have no zero-point terms. Each member has the fastest of its searched reactions, by transition-state theory at 250 °C and 10 Pa, so the sort can change along the series. A product can fall back until its by-product leaves, or until a further step uses it up, which is assumed to take a second. An H atom that splits off an arriving molecule on a metal is assumed not to return. The layer is one packing in a small periodic cell, on an ideal slab, and a missing molecule repeats in every cell. A real layer has a range of gaps, and boundaries and dirt, and can spread aside to make room. A co-reactant can also change it, as by hydrolysing a silane's remaining ligands. So these numbers don't say whether a real film grows. No barrier in a layer has been checked against a measurement. Forty cases on layers were searched again, from another seed and with twice the effort. In r²SCAN+rVV10, 76 bound states moved by 0.06 eV on average (5% of the binding), and three were lower by 0.2 to 0.9 eV. 126 reactions' tops moved by 0.15 eV (13% of their mean distance from the gas's level): 12 were lower by 0.2 to 1.3 eV, and 14 higher by 0.2 to 1.0. So the fastest rate at 250 °C moved over a hundredfold on 17 of 75 faces. Both searches share their potentials and their rules for sites, and can miss the same path. These are calculated steps on ideal slabs, and no forecast of whether or where a film grows, even where the methods agree. A rule that we built on such steps called 22 of 50 published cases of selective deposition rightly (44%), where always saying “no selectivity” gets 25."], "members": [{"member": "amorphous Al₂O₃ with 7.2 OH per nm²", "r²SCAN+rVV10": -1.32, "rev-vdW-DF2": -0.83, "optB88-vdW": -1.2, "HSE06-D3(BJ)": -1.38}, {"member": "bare Mo(110)", "note": "No sound bound state of the whole precursor was found, but a pose reacted as DFT relaxed it."}, {"member": "bare TiN(100)", "note": "It binds more strongly beyond a barrier to its entry. It's held by a transfer of charge, with no bond, and so this depends on its coverage.", "r²SCAN+rVV10": -1.53, "rev-vdW-DF2": -1.09, "optB88-vdW": -1.36}, {"member": "bare W(110)", "r²SCAN+rVV10": -4.85, "rev-vdW-DF2": -4.02, "optB88-vdW": -4.27}], "agreement": {"margin": 0.1, "all methods": {"on_each_member's_sign": {"agree": 3, "disagree": 0}, "on_each_pair's_order": {"agree": 3, "disagree": 0}}, "rev-vdW-DF2 against r²SCAN+rVV10": {"on_each_member's_sign": {"agree": 3, "disagree": 0}, "on_each_pair's_order": {"agree": 3, "disagree": 0}, "mean_difference": 0.587, "mean_absolute_difference_as_percent_of_the_mean_size": 22.9, "mean_absolute_difference_in_changes_between_members_as_percent_of_their_mean_size": 11.0}, "optB88-vdW against r²SCAN+rVV10": {"on_each_member's_sign": {"agree": 3, "disagree": 0}, "on_each_pair's_order": {"agree": 3, "disagree": 0}, "mean_difference": 0.29, "mean_absolute_difference_as_percent_of_the_mean_size": 11.3, "mean_absolute_difference_in_changes_between_members_as_percent_of_their_mean_size": 13.0}}}, {"quantity": "the energy of the fastest reaction's top on the layer with one molecule missing, from the reactants, in eV", "methods_and_checks": ["Plane-wave PAW DFT on slabs in the DFT code. Learned potentials proposed the structures, r²SCAN+rVV10 converged them, and any other method is a single point on those. Energies have no zero-point terms. Each member has the fastest of its searched reactions, by transition-state theory at 250 °C and 10 Pa, so the sort can change along the series. A product can fall back until its by-product leaves, or until a further step uses it up, which is assumed to take a second. An H atom that splits off an arriving molecule on a metal is assumed not to return. The layer is one packing in a small periodic cell, on an ideal slab, and a missing molecule repeats in every cell. A real layer has a range of gaps, and boundaries and dirt, and can spread aside to make room. A co-reactant can also change it, as by hydrolysing a silane's remaining ligands. So these numbers don't say whether a real film grows. No barrier in a layer has been checked against a measurement. Forty cases on layers were searched again, from another seed and with twice the effort. In r²SCAN+rVV10, 76 bound states moved by 0.06 eV on average (5% of the binding), and three were lower by 0.2 to 0.9 eV. 126 reactions' tops moved by 0.15 eV (13% of their mean distance from the gas's level): 12 were lower by 0.2 to 1.3 eV, and 14 higher by 0.2 to 1.0. So the fastest rate at 250 °C moved over a hundredfold on 17 of 75 faces. Both searches share their potentials and their rules for sites, and can miss the same path. These are calculated steps on ideal slabs, and no forecast of whether or where a film grows, even where the methods agree. A rule that we built on such steps called 22 of 50 published cases of selective deposition rightly (44%), where always saying “no selectivity” gets 25."], "members": [{"member": "amorphous Al₂O₃ with 7.2 OH per nm²", "note": "O–H* + MoF₆ → O–MoF₅* + HF.", "r²SCAN+rVV10": -0.09, "rev-vdW-DF2": 0.46, "optB88-vdW": 0.13, "HSE06-D3(BJ)": 0.08}, {"member": "bare Mo(110)", "note": "MoF₆ → its products* (Mo–F parted). Its top is a constrained structure, and no saddle.", "r²SCAN+rVV10": -4.44, "rev-vdW-DF2": -3.68, "optB88-vdW": -3.92}, {"member": "bare TiN(100)", "note": "MoF₆ → MoF₅* + F*. Its top is a constrained structure, and no saddle.", "r²SCAN+rVV10": -1.51, "rev-vdW-DF2": -1.03, "optB88-vdW": -1.3}, {"member": "bare W(110)", "note": "MoF₆ → MoF₅* + F*.", "r²SCAN+rVV10": -4.77, "rev-vdW-DF2": -3.92, "optB88-vdW": -4.16}], "agreement": {"margin": 0.1, "all methods": {"on_each_member's_sign": {"agree": 3, "disagree": 0, "too_close_to_tell": 1}, "on_each_pair's_order": {"agree": 6, "disagree": 0}}, "rev-vdW-DF2 against r²SCAN+rVV10": {"on_each_member's_sign": {"agree": 3, "disagree": 0, "too_close_to_tell": 1}, "on_each_pair's_order": {"agree": 6, "disagree": 0}, "mean_difference": 0.66, "mean_absolute_difference_as_percent_of_the_mean_size": 24.4, "mean_absolute_difference_in_changes_between_members_as_percent_of_their_mean_size": 7.8}, "optB88-vdW against r²SCAN+rVV10": {"on_each_member's_sign": {"agree": 3, "disagree": 0, "too_close_to_tell": 1}, "on_each_pair's_order": {"agree": 6, "disagree": 0}, "mean_difference": 0.39, "mean_absolute_difference_as_percent_of_the_mean_size": 14.4, "mean_absolute_difference_in_changes_between_members_as_percent_of_their_mean_size": 8.8}}}, {"quantity": "the energy of the fastest reaction's top on the full layer, from the reactants, in eV", "methods_and_checks": ["Plane-wave PAW DFT on slabs in the DFT code. Learned potentials proposed the structures, r²SCAN+rVV10 converged them, and any other method is a single point on those. Energies have no zero-point terms. Each member has the fastest of its searched reactions, by transition-state theory at 250 °C and 10 Pa, so the sort can change along the series. A product can fall back until its by-product leaves, or until a further step uses it up, which is assumed to take a second. An H atom that splits off an arriving molecule on a metal is assumed not to return. The layer is one packing in a small periodic cell, on an ideal slab, and a missing molecule repeats in every cell. A real layer has a range of gaps, and boundaries and dirt, and can spread aside to make room. A co-reactant can also change it, as by hydrolysing a silane's remaining ligands. So these numbers don't say whether a real film grows. No barrier in a layer has been checked against a measurement. Forty cases on layers were searched again, from another seed and with twice the effort. In r²SCAN+rVV10, 76 bound states moved by 0.06 eV on average (5% of the binding), and three were lower by 0.2 to 0.9 eV. 126 reactions' tops moved by 0.15 eV (13% of their mean distance from the gas's level): 12 were lower by 0.2 to 1.3 eV, and 14 higher by 0.2 to 1.0. So the fastest rate at 250 °C moved over a hundredfold on 17 of 75 faces. Both searches share their potentials and their rules for sites, and can miss the same path. These are calculated steps on ideal slabs, and no forecast of whether or where a film grows, even where the methods agree. A rule that we built on such steps called 22 of 50 published cases of selective deposition rightly (44%), where always saying “no selectivity” gets 25."], "members": [{"member": "bare Mo(110)", "note": "MoF₆ → MoF₄* + F* + F*. Somewhere on its path inhibitors have moved across the face, with no barrier calculated for that.", "r²SCAN+rVV10": -1.29, "rev-vdW-DF2": -0.38, "optB88-vdW": -0.98}, {"member": "bare TiN(100)", "note": "MoF₆ → MoF₅* + F*. Its top is a constrained structure, and no saddle.", "r²SCAN+rVV10": 0.3, "rev-vdW-DF2": 0.81, "optB88-vdW": 0.39}, {"member": "bare W(110)", "note": "MoF₆ → MoF₅* + F*. Its top is a constrained structure, and no saddle.", "r²SCAN+rVV10": -2.13, "rev-vdW-DF2": -1.51, "optB88-vdW": -1.8}], "agreement": {"margin": 0.1, "all methods": {"on_each_member's_sign": {"agree": 3, "disagree": 0}, "on_each_pair's_order": {"agree": 3, "disagree": 0}}, "rev-vdW-DF2 against r²SCAN+rVV10": {"on_each_member's_sign": {"agree": 3, "disagree": 0}, "on_each_pair's_order": {"agree": 3, "disagree": 0}, "mean_difference": 0.68, "mean_absolute_difference_as_percent_of_the_mean_size": 54.8, "mean_absolute_difference_in_changes_between_members_as_percent_of_their_mean_size": 16.5}, "optB88-vdW against r²SCAN+rVV10": {"on_each_member's_sign": {"agree": 3, "disagree": 0}, "on_each_pair's_order": {"agree": 3, "disagree": 0}, "mean_difference": 0.243, "mean_absolute_difference_as_percent_of_the_mean_size": 19.6, "mean_absolute_difference_in_changes_between_members_as_percent_of_their_mean_size": 9.9}}}]}